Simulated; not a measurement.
{"material": "I4₁/amd NbBO₄(100) on P4₂/mnm GeO₂(110)", "family": "junctions of semiconductors and insulators", "design": {"substrate": "GeO2", "film": "NbBO4", "fit": 1}, "method": "One abrupt interface between two stoichiometric slabs in vacuum, at 0 K, with the film strained to the substrate. Indices are on the axes of each space group's standard setting. Each crystal was relaxed beforehand in r²SCAN+rVV10 in VASP. The learned potential PET-MAD ranked its faces and endings, and with D3 chose the arrangement, and but for magnetic metals and some other magnets set the film's thinning and inner displacements and each slab's far face, which DFT holds as they are. r²SCAN+rVV10 in our DFT code (PAW, 480 eV, dipole correction) relaxed up to 6 Å on each side of the interface, and the same atoms of each slab alone, for up to three pairs of endings. The values are those of the pair with the highest work of separation less the cost of its two cuts, which is the potential's less what the bare slabs gain in DFT. Band edges are those of the unstrained bulk crystals in HSE06, plus any spin–orbit shift from r²SCAN in VASP, lined up by the atoms' potentials in each slab's middle, and followed to the interface along any field there.", "check_against_measurements": {"summary": "The valence offsets were compared with published measurements on 103 pairs, whatever face was measured, and the conduction offsets on 40, many of them derived from measured gaps. They were 0.91 and 0.93 eV off (root mean square). Half of the valence offsets were within 0.38 eV, but 19 missed by over 1 eV, and the worst by 3.9 eV. Sorted afterwards, those with a face that is said to be made neutral by a partly filled plane, or with a warning of a field, did no better than predicting no change, and those with a gap of over 6 eV were about 1.2 eV off. The work and the dipole are unchecked. About a fifth of the library was added after this comparison: most of its magnets, ordered alloys and semimetals, every crystal of over 24 atoms, and those with Pr, Nd or a noble gas.", "properties": {"valence offset": {"bar": "missed, with a mean error in a change of 0.92 eV, against a bar of 0.35 and 1.76 for predicting no change", "least_change_taken_as_resolved": "0.95 eV"}, "conduction offset": {"bar": "missed, with a mean error in a change of 0.70 eV, against a bar of 0.35 and 1.42 for predicting no change", "least_change_taken_as_resolved": "0.95 eV"}}}, "warnings": ["Nothing tests how far the two crystals would react in time, or whether this interface could be grown. Other faces, endings or oxygen contents can give very different values."], "substrate": {"formula": "GeO2", "space_group": "P4_2/mnm", "lattice_lengths_A": [4.4, 4.4, 2.875], "face": "(110)", "cells_in_the_ending": 1, "outer_planes_before_relaxing": "O, Ge₂O₂ at 1.2 Å, O at 2.4 Å", "on_the_relaxed_bare_face": "each element's outermost atom lies at a depth of 0.0 Å for O and 1.1 Å for Ge", "hse06_gap_eV": 3.75, "r2scan_rvv10_gap_without_spin_orbit_coupling_eV": 2.51, "spin_orbit_coupling_included": true, "bare_ionisation_energy_eV": 9.31, "bare_electron_affinity_eV": 5.56}, "film": {"formula": "NbBO4", "space_group": "I4_1/amd", "lattice_lengths_A": [6.216, 6.216, 5.482], "face": "(100)", "cells_in_the_ending": 1, "outer_planes_before_relaxing": "O₂, Nb₂B₂O₄ at 1.1 Å, O₂ at 2.2 Å", "on_the_relaxed_bare_face": "each element's outermost atom lies at a depth of 0.0 Å for O, 0.4 Å for B and 1.1 Å for Nb", "note": "The lattice lengths are the unstrained crystal's, and the bare levels the strained film's.", "hse06_gap_eV": 4.3, "r2scan_rvv10_gap_without_spin_orbit_coupling_eV": 3.18, "spin_orbit_coupling_included": true, "bare_ionisation_energy_eV": 8.36, "bare_electron_affinity_eV": 4.06}, "fit": "1 cell of NbBO₄(100) on 2 of GeO₂(110), with [001] along [001], in 35.8 Å² and 144 atoms; the film is strained by +4.9% and +0.1% in the plane and −1.5% along its normal", "values": {"valence_offset_eV": -0.24, "conduction_offset_eV": 0.31, "work_of_separation_J_per_m2": 0.61, "shortest_distance_across_A": 1.94, "interface_dipole_eV": -1.19, "alignment": "straddling (type I), with the lower conduction edge in GeO₂ and the higher valence edge in GeO₂"}, "standard_errors": {}, "definitions": {"valence_offset_eV": "The film's valence edge less the substrate's.", "conduction_offset_eV": "The film's conduction edge less the substrate's.", "work_of_separation_J_per_m2": "The energy to part the interface into two relaxed slabs, with the film still strained.", "shortest_distance_across_A": "The shortest distance between an atom of the substrate and one of the film.", "interface_dipole_eV": "How far joining raises the film's levels against the substrate's, from where a common vacuum level puts them."}, "search": ["the learned potential PET-MAD, with D3's dispersion, relaxed 32 placings, and has a work of separation of 0.49 J/m² for this one", "GeO₂ ends, before relaxing and in one cell of its face, in O, Ge₂O₂ at 1.2 Å, O at 2.4 Å", "NbBO₄ ends, before relaxing and in one cell of its face, in O₂, Nb₂B₂O₄ at 1.1 Å, O₂ at 2.2 Å"], "other_endings": [], "bonding": "shortest distance across 1.94 Å (O–Ge, the film's atom first); contacts within 1.17 times their covalent radii and 0.7 Å of both atoms' shortest: O–Ge 2.8 per nm² at 1.94 Å, Nb–O 2.8 per nm² at 2.14 Å", "structure": {"cell_A": [[5.751, 0.0, 0.0], [0.0, 6.222, 0.0], [0.0, 0.0, 50.4]], "symbols": "O Ge Ge O O O O Ge Ge O O O O Ge Ge O O O O Ge Ge O O O O Ge Ge O O O O Ge Ge O O O O Ge Ge O O O O Ge Ge O O O O Ge Ge O O O O Ge Ge O O O O Ge Ge O O O O Ge Ge O O O O O Nb Nb B B O O O O O O O O Nb Nb B B O O O O O O O O Nb Nb B B O O O O O O O O Nb Nb B B O O O O O O O O Nb Nb B B O O O O O O O O Nb Nb B B O O O O O O", "substrate_atoms": 72, "positions_from_the_learned_potential_A": [[5.75, 0.0, 6.89], [5.75, 3.11, 8.28], [1.44, 6.22, 7.97], [1.44, 1.96, 7.99], [1.44, 4.26, 7.98], [0.0, 6.22, 9.33], [5.75, 3.11, 10.08], [5.75, 6.22, 11.21], [1.44, 3.11, 11.32], [1.44, 5.0, 11.26], [1.44, 1.22, 11.26], [0.0, 3.11, 12.47], [0.0, 0.0, 13.16], [0.0, 3.11, 14.37], [1.44, 0.0, 14.37], [1.44, 1.9, 14.37], [1.44, 4.32, 14.37], [0.0, 0.0, 15.58], [0.0, 3.11, 16.27], [0.0, 0.0, 17.48], [1.44, 3.11, 17.48], [1.44, 5.01, 17.48], [1.44, 1.21, 17.48], [0.0, 3.11, 18.69], [0.0, 0.0, 19.38], [5.75, 3.11, 20.6], [1.41, 6.22, 20.58], [1.45, 1.9, 20.6], [1.45, 4.33, 20.58], [5.74, 0.01, 21.86], [5.74, 3.13, 22.44], [0.03, 0.07, 23.98], [1.4, 3.1, 23.78], [1.44, 5.04, 23.86], [1.53, 1.17, 23.78], [5.68, 2.84, 24.76], [2.87, 0.0, 6.89], [2.87, 3.11, 8.28], [4.31, 6.22, 7.97], [4.31, 1.96, 7.99], [4.31, 4.26, 7.98], [2.88, 6.22, 9.33], [2.87, 3.11, 10.08], [2.87, 6.22, 11.21], [4.31, 3.11, 11.32], [4.31, 5.0, 11.26], [4.31, 1.22, 11.26], [2.88, 3.11, 12.47], [2.88, 0.0, 13.16], [2.88, 3.11, 14.37], [4.31, 0.0, 14.37], [4.31, 1.9, 14.37], [4.31, 4.32, 14.37], [2.88, 0.0, 15.58], [2.88, 3.11, 16.27], [2.88, 0.0, 17.48], [4.31, 3.11, 17.48], [4.31, 5.01, 17.48], [4.31, 1.21, 17.48], [2.88, 3.11, 18.69], [2.88, 0.0, 19.38], [2.87, 3.11, 20.58], [4.34, 6.22, 20.58], [4.3, 1.9, 20.61], [4.3, 4.32, 20.58], [2.88, 6.18, 21.76], [2.86, 3.14, 22.55], [2.88, 6.15, 23.52], [4.3, 3.11, 23.73], [4.33, 5.04, 23.93], [4.21, 1.13, 23.9], [2.88, 3.19, 25.0], [3.05, 3.47, 43.5], [3.82, 0.36, 43.51], [5.46, 0.36, 42.43], [1.41, 3.47, 42.43], [4.16, 3.47, 42.59], [2.72, 0.36, 42.58], [5.2, 4.56, 42.6], [1.68, 5.49, 42.6], [5.2, 2.38, 42.6], [1.68, 1.45, 42.6], [3.67, 0.36, 41.31], [3.2, 3.47, 41.31], [0.25, 0.36, 40.5], [0.88, 3.47, 40.5], [2.72, 3.47, 39.39], [4.15, 0.36, 39.39], [1.29, 0.36, 39.39], [5.59, 3.47, 39.39], [2.27, 1.47, 39.39], [4.61, 2.36, 39.38], [2.27, 5.47, 39.38], [4.61, 4.58, 39.38], [0.85, 3.47, 38.29], [0.28, 0.36, 38.29], [3.15, 3.47, 37.43], [3.72, 0.36, 37.43], [5.59, 0.36, 36.33], [1.28, 3.47, 36.33], [4.17, 3.47, 36.33], [2.71, 0.36, 36.33], [5.16, 4.58, 36.33], [1.71, 5.47, 36.33], [5.16, 2.36, 36.33], [1.71, 1.47, 36.33], [3.72, 0.36, 35.23], [3.16, 3.47, 35.23], [0.28, 0.36, 34.37], [0.84, 3.47, 34.37], [2.72, 3.47, 33.27], [4.16, 0.36, 33.27], [1.29, 0.36, 33.27], [5.58, 3.47, 33.27], [2.29, 1.47, 33.27], [4.59, 2.36, 33.27], [2.29, 5.47, 33.27], [4.59, 4.58, 33.27], [0.85, 3.47, 32.17], [0.28, 0.36, 32.17], [3.15, 3.47, 31.31], [3.72, 0.36, 31.31], [5.61, 0.37, 30.2], [1.29, 3.47, 30.22], [4.15, 3.47, 30.19], [2.7, 0.37, 30.24], [5.14, 4.6, 30.22], [1.73, 5.48, 30.21], [5.14, 2.34, 30.24], [1.72, 1.46, 30.22], [3.74, 0.4, 29.1], [3.14, 3.47, 29.1], [0.32, 0.34, 28.17], [0.76, 3.43, 28.4], [2.6, 3.53, 27.07], [4.18, 0.46, 27.22], [1.27, 0.39, 26.98], [5.56, 3.59, 27.22], [2.23, 1.54, 27.03], [4.63, 2.37, 27.11], [2.39, 5.62, 26.94], [4.5, 4.62, 27.15], [0.9, 3.89, 26.34], [0.17, 0.3, 25.92]], "relaxed_positions_A": [[5.75, 0.0, 6.89], [5.75, 3.11, 8.28], [1.44, 6.22, 7.97], [1.44, 1.96, 7.99], [1.44, 4.26, 7.98], [0.0, 6.22, 9.33], [5.75, 3.11, 10.08], [5.75, 6.22, 11.21], [1.44, 3.11, 11.32], [1.44, 5.0, 11.26], [1.44, 1.22, 11.26], [0.0, 3.11, 12.47], [0.0, 0.0, 13.16], [0.0, 3.11, 14.37], [1.44, 0.0, 14.37], [1.44, 1.9, 14.37], [1.44, 4.32, 14.37], [0.0, 0.0, 15.58], [0.0, 3.11, 16.27], [0.0, 0.0, 17.48], [1.44, 3.11, 17.48], [1.44, 5.01, 17.48], [1.44, 1.21, 17.48], [0.0, 3.11, 18.69], [0.0, 0.0, 19.38], [5.75, 3.11, 20.61], [1.41, 6.22, 20.59], [1.45, 1.9, 20.6], [1.45, 4.33, 20.58], [5.74, 0.02, 21.85], [5.75, 3.13, 22.44], [0.03, 0.07, 23.99], [1.4, 3.1, 23.79], [1.45, 5.03, 23.85], [1.53, 1.17, 23.77], [5.68, 2.84, 24.75], [2.87, 0.0, 6.89], [2.87, 3.11, 8.28], [4.31, 6.22, 7.97], [4.31, 1.96, 7.99], [4.31, 4.26, 7.98], [2.88, 6.22, 9.33], [2.87, 3.11, 10.08], [2.87, 6.22, 11.21], [4.31, 3.11, 11.32], [4.31, 5.0, 11.26], [4.31, 1.22, 11.26], [2.88, 3.11, 12.47], [2.88, 0.0, 13.16], [2.88, 3.11, 14.37], [4.31, 0.0, 14.37], [4.31, 1.9, 14.37], [4.31, 4.32, 14.37], [2.88, 0.0, 15.58], [2.88, 3.11, 16.27], [2.88, 0.0, 17.48], [4.31, 3.11, 17.48], [4.31, 5.01, 17.48], [4.31, 1.21, 17.48], [2.88, 3.11, 18.69], [2.88, 0.0, 19.38], [2.87, 3.12, 20.59], [4.34, 6.22, 20.58], [4.3, 1.9, 20.6], [4.3, 4.33, 20.57], [2.88, 6.19, 21.77], [2.86, 3.14, 22.54], [2.88, 6.15, 23.53], [4.29, 3.11, 23.73], [4.33, 5.03, 23.92], [4.21, 1.13, 23.91], [2.88, 3.19, 25.0], [3.07, 3.46, 43.49], [3.84, 0.35, 43.5], [5.48, 0.35, 42.42], [1.43, 3.46, 42.42], [4.18, 3.46, 42.58], [2.73, 0.35, 42.58], [5.21, 4.55, 42.59], [1.69, 5.48, 42.59], [5.21, 2.37, 42.59], [1.69, 1.44, 42.59], [3.69, 0.35, 41.3], [3.22, 3.46, 41.3], [0.26, 0.35, 40.49], [0.89, 3.46, 40.49], [2.74, 3.46, 39.38], [4.17, 0.35, 39.38], [1.3, 0.35, 39.38], [5.6, 3.46, 39.38], [2.28, 1.46, 39.38], [4.62, 2.35, 39.38], [2.28, 5.46, 39.38], [4.62, 4.57, 39.38], [0.86, 3.46, 38.28], [0.29, 0.35, 38.28], [3.17, 3.46, 37.42], [3.73, 0.35, 37.42], [5.61, 0.35, 36.32], [1.29, 3.46, 36.32], [4.18, 3.46, 36.32], [2.72, 0.35, 36.32], [5.18, 4.57, 36.32], [1.73, 5.46, 36.32], [5.18, 2.35, 36.32], [1.73, 1.46, 36.32], [3.73, 0.35, 35.22], [3.17, 3.46, 35.22], [0.29, 0.35, 34.36], [0.86, 3.46, 34.36], [2.73, 3.46, 33.26], [4.17, 0.35, 33.26], [1.31, 0.35, 33.26], [5.6, 3.46, 33.26], [2.3, 1.46, 33.26], [4.6, 2.35, 33.26], [2.3, 5.46, 33.26], [4.6, 4.57, 33.26], [0.86, 3.46, 32.16], [0.29, 0.35, 32.16], [3.17, 3.46, 31.3], [3.73, 0.35, 31.3], [5.63, 0.35, 30.2], [1.31, 3.46, 30.22], [4.17, 3.46, 30.19], [2.71, 0.36, 30.24], [5.15, 4.59, 30.21], [1.75, 5.47, 30.2], [5.15, 2.33, 30.23], [1.74, 1.46, 30.21], [3.75, 0.38, 29.09], [3.15, 3.46, 29.09], [0.33, 0.33, 28.16], [0.77, 3.41, 28.39], [2.6, 3.53, 27.09], [4.18, 0.45, 27.2], [1.27, 0.39, 26.98], [5.56, 3.57, 27.2], [2.24, 1.53, 27.02], [4.64, 2.36, 27.1], [2.4, 5.62, 26.91], [4.5, 4.6, 27.14], [0.91, 3.88, 26.34], [0.17, 0.29, 25.91]], "largest_force_eV_per_A": 0.112}, "run_times": ["structure search with the learned potential PET-MAD and D3 (144 atoms): 420 s on 16 vCPUs (AMD EPYC).", "r²SCAN+rVV10 potentials and edges of a bulk crystal in our DFT code, 2 runs (6 to 12 atoms): 4 to 6 s each on 16 vCPUs (AMD EPYC).", "HSE06 band edges of a bulk crystal in our DFT code, 2 runs (6 to 12 atoms): 5 to 11 s each on 16 vCPUs (AMD EPYC).", "r²SCAN+rVV10 relaxation of a slab in our DFT code, 3 runs (72 to 144 atoms): 84 to 1,168 s each on 16 vCPUs (Intel Xeon).", "r²SCAN+rVV10 single point of a slab in our DFT code, 3 runs (72 to 144 atoms): 67 to 138 s each on 16 vCPUs (Intel Xeon)."]}